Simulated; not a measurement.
{"formula": "Ra2H2S", "space_group": "P-3m1", "property": "Bader charges", "method": {"name": "r²SCAN+rVV10, with Bader's analysis of the density", "program": "our DFT code", "known_error": "In our tests on over 100 crystals, our DFT code's and VASP's mean charges of an element differed by 0.01 e in the median, and by about 0.3 e at most, in perchlorates, where our DFT code's match a calculation with all the electrons."}, "notes": ["A Bader charge is not an oxidation state: in a salt it's usually smaller, and in an alloy it also counts how the atoms share the space.", "Our own script averages the atoms' charges, and gives any maximum of the density on a bond between two like atoms of a non-metal or metalloid to those atoms.", "The values leave out spin–orbit coupling.", "The remaining notes are on the crystal's structure and ground state.", "Nearly all the compounds of Ra from which the hull is built are copies of like elements' compounds, so a missing competing phase is likelier than usual.", "The gap in r²SCAN+rVV10 is typically 20 to 30% too narrow, by our tests."], "structure": {"cell": {"a": 4.632, "c": 7.55}, "sites": [["Ra", "2d", "1/3", "2/3", 0.2505], ["H", "2d", "1/3", "2/3", 0.622], ["S", "1a", 0, 0, 0]], "relaxed_in": "r²SCAN+rVV10", "starting_structure": "a guess, made by putting other elements into another crystal's structure, with its cell estimated from like compounds, by learned potentials and a fit to DFT's volumes"}, "values": {"mean_charges_e": {"Ra": 1.49, "H": -0.75, "S": -1.48}, "mean_basin_volumes_Å3": {"Ra": 33.4, "H": 16.8, "S": 37.8}}, "ground_state": {"method": "r²SCAN+rVV10", "program": "our DFT code", "energy_above_hull_meV_per_atom": 28, "magnetic_order": "none"}, "run_times": {"this_property": ["Our DFT code, r²SCAN+rVV10 single point with Bader charges (5 atoms, 320 k-points): 11 s on 4 vCPUs (Intel Xeon)."]}}